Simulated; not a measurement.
{"series": "Wet etching by water, helped by HF, with 3 further water molecules: SiF₃ bound to SiH₃ through a bridge", "what_changes": "the bridge", "about": "These values are gathered from the members' own records, and the series may have further members that aren't given here. A pair of members is compared in the methods that have both. The methods disagree on it if two put it in opposite orders, each by more than any stated margin, and it's otherwise too close to tell if one is within that margin. Signs are counted likewise. A percentage is null where the mean size is within the margin. Agreement between methods doesn't show that they're right.", "quantities": [{"quantity": "the free-energy barrier at 25 °C, in kJ/mol, as the largest rise from the separate reactants, their complex or an intermediate", "methods_and_checks": ["Each cluster is a free molecule, whose name gives the bond that breaks after a dash, or as atoms 1 and 2 of its SMILES, and one step's rate isn't a film's etch rate. The functionals' values are def2-TZVPD single points by PySCF 2.15.1, in SMD water unless another continuum is named, on B3LYP-D4's structures, which a learned potential proposed, and with B3LYP-D4's vibrations. Any CCSD(T) is Psi4 1.11's DLPNO, with MP2's correction to the basis limit and ωB97M-V's solvation. The separate reactants are the cluster alone, and the etchant with its waters, each at 1 mol/L but for water, which is pure. Every method's barrier is along the path whose top is the lowest found by ωB97M-V, though it may start from a minimum beside that path, and every method's highest free energy is on that same path, which needn't be the lowest by the other methods. These calculations missed their check against measurements. ωB97M-V's barriers are 13 kJ/mol (17%) off on average for molecules in water, and order 49 of 53 clearly different pairs rightly, but its differences are about as far off as the measured ones are large. Against films' etch rates it's 27 kJ/mol (30%) off for Si, Ge and their compounds, and 44 (54%) too low for metals' oxides. It orders only 24 of 35 clear pairs of films rightly, and wrongly makes nitride faster than silica in dilute HF, and Ge slower than Si in H₂O₂.", "Water's own path also runs in such a bath, so a barrier above water's doesn't mean that this etchant slows the step."], "members": [{"member": "SiF₃–OSiH₃", "note": "Associative. Its record lists a doubt.", "ωB97M-V": 43.6, "PBE0-D3(BJ)": 45.7, "r²SCAN-D4": 35.7, "LC-ωPBE-D3(BJ)": 47.6, "CCSD(T)": 56.1, "ωB97M-V in C-PCM": 54.0}, {"member": "SiF₃–NHSiH₃", "note": "Associative. Its record lists a doubt.", "PBE0-D3(BJ)": 30.1, "r²SCAN-D4": 26.9, "LC-ωPBE-D3(BJ)": 30.8, "CCSD(T)": 39.0, "ωB97M-V in C-PCM": 36.1}, {"member": "SiF₃–N(SiH₃)₂", "note": "Associative. Its record lists a doubt.", "PBE0-D3(BJ)": 66.6, "r²SCAN-D4": 69.5, "LC-ωPBE-D3(BJ)": 71.7, "ωB97M-V in C-PCM": 69.9}]}, {"quantity": "the path's highest free energy above the separate reactants at 25 °C, in kJ/mol", "methods_and_checks": ["Each cluster is a free molecule, whose name gives the bond that breaks after a dash, or as atoms 1 and 2 of its SMILES, and one step's rate isn't a film's etch rate. The functionals' values are def2-TZVPD single points by PySCF 2.15.1, in SMD water unless another continuum is named, on B3LYP-D4's structures, which a learned potential proposed, and with B3LYP-D4's vibrations. Any CCSD(T) is Psi4 1.11's DLPNO, with MP2's correction to the basis limit and ωB97M-V's solvation. The separate reactants are the cluster alone, and the etchant with its waters, each at 1 mol/L but for water, which is pure. Every method's barrier is along the path whose top is the lowest found by ωB97M-V, though it may start from a minimum beside that path, and every method's highest free energy is on that same path, which needn't be the lowest by the other methods. These calculations missed their check against measurements. ωB97M-V's barriers are 13 kJ/mol (17%) off on average for molecules in water, and order 49 of 53 clearly different pairs rightly, but its differences are about as far off as the measured ones are large. Against films' etch rates it's 27 kJ/mol (30%) off for Si, Ge and their compounds, and 44 (54%) too low for metals' oxides. It orders only 24 of 35 clear pairs of films rightly, and wrongly makes nitride faster than silica in dilute HF, and Ge slower than Si in H₂O₂.", "Water's own path also runs in such a bath, so a barrier above water's doesn't mean that this etchant slows the step."], "members": [{"member": "SiF₃–OSiH₃", "ωB97M-V": 43.6, "PBE0-D3(BJ)": 45.7, "r²SCAN-D4": 35.7, "LC-ωPBE-D3(BJ)": 47.6, "CCSD(T)": 56.1, "ωB97M-V in C-PCM": 54.0}, {"member": "SiF₃–NHSiH₃", "PBE0-D3(BJ)": 30.1, "r²SCAN-D4": 26.9, "LC-ωPBE-D3(BJ)": 30.8, "CCSD(T)": 39.0, "ωB97M-V in C-PCM": 36.1}, {"member": "SiF₃–N(SiH₃)₂", "ωB97M-V": 38.9, "PBE0-D3(BJ)": 49.6, "r²SCAN-D4": 39.1, "LC-ωPBE-D3(BJ)": 42.3, "ωB97M-V in C-PCM": 47.0}]}]}